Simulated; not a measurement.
{"formula": "La2Pd9Al", "space_group": "Cmmm", "property": "orbital make-up of the electronic states", "method": {"name": "r²SCAN, with Löwdin's projections of the states", "program": "our DFT code", "known_error": "In our tests on 61 crystals, our DFT code and VASP agreed within 0.05 eV on a centre and 1 point on a share nine times in ten, but another choice of orbitals often changes a share by 10 to 60% of itself, and typically moves a centre by 0.1 eV, or by 0.3 for an early metal's d and 0.7 for a metal's p."}, "notes": ["Our DFT code projects the states on free atoms' orbitals, made orthogonal by Löwdin's method, and our own script averages over energy, so counts and shares are approximate.", "A shell's centre is the mean energy of the middle 80% of its filled states, over all its element's atoms, and its marks are the means around their 10% and 90% points. Its count includes its share of the bonds, so a formally empty shell has one too.", "Energies are from the Fermi level, and states are counted down to −12 eV, or −17 for La 5d and Al 3p. A shell may have gaps between its marks, so its centre is a mean and needn't be a level. Weight in a distant band can pull a mark far out, and the centre too.", "Densities of states are of both spins, and are converged to about 5%, except beside narrow peaks and in dips. Those at the Fermi level are averaged over about 0.1 eV, so beside a steep edge they take in its tail.", "The rest of the states lies in shells that aren't named, such as most elements' outer s, or in no orbital, as between the atoms. Most metals' empty p shells aren't projected on, so their neighbours' counts and shares take in part of that weight.", "The d shell of La is wide enough to take in part of the neighbours' states, so its weight in the filled states and at the Fermi level can be too high.", "The f shell of La is empty in the free atom, so its count is mixed in from other states, and its weight in the filled states and at the Fermi level depends much on the projection."], "structure": {"cell": {"a": 5.492, "b": 8.964, "c": 8.94}, "sites": [["La", "4k", 0, 0, 0.2336], ["Pd", "2b", 0.5, 0, 0], ["Pd", "4e", 0.25, 0.25, 0], ["Pd", "4f", 0.25, 0.25, 0.5], ["Pd", "8n", 0, 0.3401, 0.2556], ["Al", "2c", 0.5, 0, 0.5]], "relaxed_in": "r²SCAN", "starting_structure": "a guess, made by putting other elements into another crystal's structure, and relaxing or resizing it with learned potentials"}, "values": {"filled_shells": {"La 5d": {"electrons_per_atom": 1.9, "centre_eV": -2.8, "lower_mark_eV": -4.7, "upper_mark_eV": -0.7}, "La 4f": {"electrons_per_atom": 0.2, "centre_eV": -2.19, "lower_mark_eV": -4.1, "upper_mark_eV": -0.6}, "Pd 4d": {"electrons_per_atom": 9.3, "centre_eV": -2.78, "lower_mark_eV": -4.5, "upper_mark_eV": -1.1}, "Al 3p": {"electrons_per_atom": 2.0, "centre_eV": -3.29, "lower_mark_eV": -5.2, "upper_mark_eV": -0.6}}, "states_at_the_fermi_level_per_eV_per_atom": 0.41, "mean_states_per_eV_per_atom_in_ranges_from_the_fermi_level": {"−1.5 to 0 eV": 1.03, "−0.3 to 0 eV": 0.51, "0 to 0.3 eV": 0.37, "0 to 1.5 eV": 0.42}, "shares_at_the_fermi_level_percent": {"Pd 4d": 52, "La 5d": 14, "Al 3p": 9, "La 4f": 2, "the rest": 24}, "states_at_the_fermi_level_per_eV_per_atom_of_its_element": {"La 5d": 0.35, "La 4f": 0.039, "Pd 4d": 0.28, "Al 3p": 0.45}}, "ground_state": {"method": "r²SCAN", "program": "our DFT code", "energy_above_hull_meV_per_atom": 20, "magnetic_order": "none"}, "notes_on_the_results": {"notes": ["Within 1.5 eV of the Fermi level the density of states, per eV and atom and averaged over about 0.1 eV, is highest (2.01) at the lower end of that range. Within 1.5 eV of the Fermi level it is lowest (0.28) at +0.70 eV."]}, "run_times": {"this_property": ["Our DFT code, r²SCAN single point with density of states (12 atoms, 256 k-points, 1,568-point k-mesh for the density of states): 39 s on 16 vCPUs (AMD EPYC)."]}}